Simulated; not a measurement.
{"film": "amorphous In–Ga–Zn oxide (In:Ga:Zn = 1:3:2)", "defect": "one H in an oxygen vacancy", "series": "Single H atoms in oxygen vacancies in amorphous In–Ga–Zn oxide (In:Ga:Zn = 1:3:2), from site to site", "method": "Plane-wave PAW DFT in our DFT code, at the one k-point (¼, ¼, ¼) and at the film's own fixed lattice. r²SCAN found the structures, with the middle of a smooth cutoff at 330 eV in the searches and then at 540 eV. HSE06, DD-PBE0 and HISS are single points at those structures, at 510 eV. DD-PBE0 has 1/ε∞ = 0.294 of exact exchange, by the film's calculated ε∞, and HISS is a double range-separated hybrid. An even number of electrons was relaxed without spin, and then tested for a lower magnetic state in r²SCAN, but in the hybrids only at saddles with a narrow gap. \"HSE06, relaxed\" is no single point, but has each structure converged again in HSE06. At each charge DFT relaxed starting structures about the site, and for a full shell that stayed there a learned potential proposed more. The lowest form at the site was taken, which needn't be the lowest in the cell. Where hops were searched, it then settled, step by step, into any lower minimum that it reaches with its electrons kept, either over less than 0.2 eV or, if that minimum is no hop away, by a way no higher than its lowest hop. Values are for the settled form unless they say otherwise. Only forms with the H on metal were searched, and a hydroxyl beside trapped electrons may lie lower. Further electrons count as the defect's if a metal within 4.2 Å of the H has a good share of them, so their trap may be a new bond beside it. Some starts at −1 moved metals or an O by 1 to 3 Å to make room for one, and how fast such a form arises is unknown. The learned potential followed up only the first round of those starts, and only where that gave a new or lower form. A hop moves an O or H by over 1.5 Å to another site, or changes what an H is bonded to. It keeps any trapped electrons at every minimum and saddle on its way, and in r²SCAN has a barrier back of at least 0.15 eV. Its barrier is r²SCAN's highest saddle over the start, with no zero-point energy or correction for images. Where it has several, those within 0.1 eV of that one were tested too, and some lower ones, as where its prefactor is large. Its rate adds the waiting time over any of them that lengthens the wait by a quarter or more in some method. An untested one may still be the slowest. A rate is along that one way, and counts no time in any minimum but the start. A hop's end may fall further. A single hop may be undone, so these aren't the activation energies of diffusion. Climbing-image nudged elastic bands (NEBs) ran towards the likeliest neighbouring minima. A saddle was sought at each hump, and any that converged was relaxed down both sides, until saddles, or NEBs with no hump, joined the two ends, or a few rounds had run. The lowest hops found are given, with each sort of end in turn. Rates are from harmonic transition-state theory with quantum modes and no thermal expansion, times Skodje and Truhlar's tunnelling factor for a parabolic barrier. A prefactor is one saddle's rate divided by exp(−barrier/kT), so it includes the zero-point energy, which the barrier leaves out. Every method's rate has r²SCAN's prefactor, in which any other mode within 15 cm⁻¹ of zero counts as 15. The modes are the whole cell's, at the lower cutoff. Structures and charges are r²SCAN's. In, Ga and Zn count as bonded to O within 2.65, 2.35 and 2.5 Å, and to H within 2.45, 2.2 and 2.25. A bond to O is broken or made if it passes that by 0.15 Å on both sides. Coordinates are in Å from the O, the vacant site, the H or the middle of two H.", "film's_making": "The film is modelled by 8 cubic, periodic and stoichiometric cells of 168 atoms, with no surface and no hydrogen of their own. A learned potential cooled each from a melt, at 10 K/ps from 1,900 to 700 K, at no pressure. r²SCAN relaxed the cells to zero pressure, though a cube keeps a shear stress of about 1 GPa, and aged them: it put a vacancy (neutral, and +2) or a proton at each O, or a hydride beside each metal atom, relaxed, undid that and relaxed again, and kept any form that was over 0.04 eV lower with no O–O or metal–metal bond. A wider search can still find lower ones. A sputtered or ALD film isn't made so, and its structure may differ.", "known_errors": "At 34 sites r²SCAN's search was repeated with twice the effort and another seed. Of their 50 lowest barriers, 37 stayed within 0.05 eV. The rest moved by a median of 24%, and three several-fold, mostly as the defect began in another form. At the full cutoff and with opposite finite differences, 12 hops' r²SCAN prefactors moved by 0.08 of a decade (root mean square; 20%), but the harmonic approximation itself wasn't tested. Converged again in cells eight times as large, in r²SCAN at the lower cutoff, 61 barriers moved by 0.10 eV (root mean square; 12% of their mean), and most where the defect rearranges the film widely. Nine more had saddles whose filled level lay over r²SCAN's conduction edge or within 0.3 eV of it, and at least four of those ionised. Even with their electrons kept at the defect, the nine fell by 25% on average (17% in HSE06 at those structures), and two by over 75%. At the same structures, 31 r²SCAN barriers differed in VASP by 0.05 eV (root mean square; 6%). Against the RPA at the same structures, 36 barriers of defects with H were on average 12% lower in r²SCAN, and 7 to 8% in HSE06 and DD-PBE0, while HISS's scattered by 12%. For 24 of bare vacancies, the root mean square difference was 5% in HSE06 and DD-PBE0, 10% in r²SCAN and 14% in HISS.", "lab_check": "We found no measured barrier or rate that is known to be this defect's, so these values are unchecked. Models of films' anneals and transistors' drift that were built on like calculations have missed their tests against measurements.", "cell": {"atoms": "In12 Ga36 Zn24 O96", "side_Å": 12.92, "film's_density_g/cm³": 5.48}, "site": "cell 4, site 157 (Ga3), an O that was chosen at random, apart from its cell's others", "charges": [{"charge": "+1", "start": {"vacant_O_site_in_the_perfect_film": {"its_metals_(and_how_many_O_each_has)": "Ga at 1.87 Å (4 O), Ga at 1.87 Å (4 O), Ga at 1.88 Å (4 O)", "Bader_charge_e": -1.33, "electron's_potential_energy_over_the_mean_at_O_eV": -0.64}, "hydrogen_is": "H on metal", "hydrogen": [{"nearest_O_Å": 2.498, "its_metals": "Ga at 1.69 Å (3 O), Ga at 1.77 Å (3 O)", "Bader_charge_e": -0.48}]}, "search": "55 relaxations at neighbouring places, 39 NEBs and 58 saddles", "hops": [{"hop": "H moves among the metals", "saddles_on_the_way": 1, "H_moves_Å": [1.57], "film's_change": {"furthest_move": "O by 1.70 Å", "move_over_0.5_Å": "1 O, 1 Ga and 1 Zn", "bonds_broken": "1 Zn–O", "bonds_made": "1 Ga–O"}, "saddle": {"its_unstable_mode_moves_most": "O", "hydrogen": [{"nearest_O_Å": 2.44, "its_metals": "Ga at 1.72 Å (3 O), Ga at 1.81 Å (3 O)", "Bader_charge_e": -0.46}], "moving_O's_metals": "Ga at 1.81 Å (3 O), Ga at 1.83 Å (4 O)", "atoms_within_3.5_Å_of_the_moving_O_xyz": "O 0.00 0.00 0.00; Ga 0.19 0.27 -1.78; Ga 1.39 -0.10 1.19; H 1.22 -1.11 -1.81; Ga 0.33 -2.42 -0.94; O 0.41 -0.74 2.62; O -1.30 -0.39 -2.72; O 2.38 1.51 1.23; O -0.93 -3.00 0.25; O 0.93 1.78 -2.47; O 2.98 -1.02 0.83; Zn -0.69 -2.40 2.15; Zn -1.80 2.38 1.76", "imaginary_wavenumber_cm⁻¹": 152}, "end": {"hydrogen_is": "H on metal", "hydrogen": [{"nearest_O_Å": 2.489, "its_metals": "Ga at 1.57 Å (3 O)", "Bader_charge_e": -0.4}]}, "end_over_the_start_eV": {"r²SCAN": -0.1, "HSE06": -0.13, "DD-PBE0": -0.17, "HISS": -0.24, "HSE06, relaxed": -0.13}, "barrier_eV": {"r²SCAN": 0.56, "HSE06": 0.56, "DD-PBE0": 0.55, "HISS": 0.58, "HSE06, relaxed": 0.56}, "barrier's_range_across_methods": {"eV": 0.03, "percent_of_their_mean": 5}, "zero-point_change_eV": 0.01, "rates": {"100 °C": {"prefactor_THz": 1.5, "log10_of_the_rate_per_second": {"r²SCAN": 4.6, "HSE06": 4.7, "DD-PBE0": 4.7, "HISS": 4.4, "HSE06, relaxed": 4.6}, "range_in_decades": 0.4, "H's_rate_over_D's": 1.1}, "250 °C": {"prefactor_THz": 1.5, "log10_of_the_rate_per_second": {"r²SCAN": 6.8, "HSE06": 6.8, "DD-PBE0": 6.9, "HISS": 6.6, "HSE06, relaxed": 6.8}, "range_in_decades": 0.3, "H's_rate_over_D's": 1.0}, "400 °C": {"prefactor_THz": 1.5, "log10_of_the_rate_per_second": {"r²SCAN": 8.0, "HSE06": 8.0, "DD-PBE0": 8.1, "HISS": 7.9, "HSE06, relaxed": 8.0}, "range_in_decades": 0.2, "H's_rate_over_D's": 1.0}}}, {"hop": "from H on metal to a hydroxyl", "saddles_on_the_way": 1, "H_moves_Å": [1.93], "film's_change": {"furthest_move": "Zn by 0.29 Å"}, "saddle": {"its_unstable_mode_moves_most": "H", "hydrogen": [{"nearest_O_Å": 1.391, "next_O_Å": 2.61, "between_those_O_Å": 2.84, "nearest_O's_metals": "Ga at 1.95 Å (4 O), Zn at 2.10 Å (4 O), In at 2.22 Å (5 O)", "its_metals": "Ga at 1.93 Å (3 O), Ga at 2.17 Å (3 O), Ga at 2.19 Å (4 O)", "Bader_charge_e": -0.03}], "atoms_within_3.5_Å_of_the_moving_H_xyz": "H 0.00 0.00 0.00; O 0.99 0.04 0.98; Ga -1.22 -1.48 -0.24; Ga -1.58 1.23 -0.83; Ga -0.40 1.07 1.87; O 0.20 -2.59 0.26; Zn 1.94 -1.75 0.45; O -1.82 1.85 0.90; O -1.52 -1.86 -2.01; O -0.75 2.59 -1.78; O 0.82 2.48 1.94; In 2.68 1.44 1.30; O 2.70 1.89 -0.72; O 3.05 -1.03 -1.04; O -2.57 -2.08 0.85; O -1.28 0.18 3.19", "imaginary_wavenumber_cm⁻¹": 1312}, "end": {"hydrogen_is": "a hydroxyl", "hydrogen": [{"nearest_O_Å": 0.974, "next_O_Å": 2.44, "between_those_O_Å": 2.94, "nearest_O's_metals": "Ga at 2.12 Å (4 O), Zn at 2.15 Å (4 O), In at 2.22 Å (5 O)", "Bader_charge_e": 0.56}], "trapped_electrons": {"of_the_highest_filled_level": "Ga with 3 O has 15% (and gains 0.59 e), Ga with 3 O has 15% (and gains 0.61 e)", "closest_of_those_metals": "Ga–Ga at 2.63 Å, against 3.22 in the perfect film"}}, "end_over_the_start_eV": {"r²SCAN": 0.29, "HSE06": 0.27, "DD-PBE0": 0.31, "HISS": 0.45, "HSE06, relaxed": 0.26}, "barrier_eV": {"r²SCAN": 1.17, "HSE06": 1.23, "DD-PBE0": 1.3, "HISS": 1.49, "HSE06, relaxed": 1.23}, "barrier's_range_across_methods": {"eV": 0.31, "percent_of_their_mean": 24}, "zero-point_change_eV": -0.1, "rates": {"100 °C": {"prefactor_THz": 780.0, "log10_of_the_rate_per_second": {"r²SCAN": -1.0, "HSE06": -1.7, "DD-PBE0": -2.6, "HISS": -5.2, "HSE06, relaxed": -1.7}, "range_in_decades": 4.2, "H's_rate_over_D's": 4.6}, "250 °C": {"prefactor_THz": 190.0, "log10_of_the_rate_per_second": {"r²SCAN": 3.0, "HSE06": 2.4, "DD-PBE0": 1.8, "HISS": 0.0, "HSE06, relaxed": 2.4}, "range_in_decades": 3.0, "H's_rate_over_D's": 2.4}, "400 °C": {"prefactor_THz": 120.0, "log10_of_the_rate_per_second": {"r²SCAN": 5.3, "HSE06": 4.9, "DD-PBE0": 4.3, "HISS": 2.9, "HSE06, relaxed": 4.8}, "range_in_decades": 2.3, "H's_rate_over_D's": 1.9}}}, {"hop": "from H on metal to a hydroxyl", "saddles_on_the_way": 3, "H_moves_Å": [2.33], "film's_change": {"furthest_move": "O by 1.19 Å", "move_over_0.5_Å": "7 O, 1 Zn, 3 Ga and 1 In", "bonds_broken": "1 In–O, 3 Ga–O and 3 Zn–O", "bonds_made": "2 In–O, 3 Ga–O and 3 Zn–O"}, "saddle": {"its_unstable_mode_moves_most": "H", "hydrogen": [{"nearest_O_Å": 1.47, "its_metals": "Ga at 1.76 Å (3 O), Ga at 1.88 Å (3 O)", "Bader_charge_e": -0.11}], "atoms_within_3.5_Å_of_the_moving_H_xyz": "H 0.00 0.00 0.00; O -0.95 0.07 -1.12; Ga 0.81 1.45 0.59; Ga 0.79 -1.58 0.63; O 0.91 -1.89 -1.19; Ga 0.17 -0.73 -2.42; O -0.73 2.13 1.29; O -0.57 -2.35 1.60; O 1.31 2.45 -0.92; Ga -2.76 0.26 -1.07; O 2.09 2.04 1.87", "imaginary_wavenumber_cm⁻¹": 1160}, "end": {"hydrogen_is": "a hydroxyl", "hydrogen": [{"nearest_O_Å": 0.969, "next_O_Å": 2.56, "between_those_O_Å": 3.23, "nearest_O's_metals": "Ga at 1.86 Å (4 O), Ga at 2.06 Å (5 O)", "Bader_charge_e": 0.56}], "trapped_electrons": {"of_the_highest_filled_level": "Ga with 3 O has 17% (and gains 0.63 e), Ga with 3 O has 16% (and gains 0.57 e)", "closest_of_those_metals": "Ga–Ga at 2.65 Å, against 3.22 in the perfect film"}}, "end_over_the_start_eV": {"r²SCAN": -0.05, "HSE06": -0.17, "DD-PBE0": -0.14, "HISS": -0.02, "HSE06, relaxed": -0.18}, "barrier_eV": {"r²SCAN": 1.19, "HSE06": 1.15, "DD-PBE0": 1.21, "HISS": 1.35, "HSE06, relaxed": 1.15}, "barrier's_range_across_methods": {"eV": 0.2, "percent_of_their_mean": 16}, "zero-point_change_eV": -0.06, "rates": {"100 °C": {"prefactor_THz": 370.0, "log10_of_the_rate_per_second": {"r²SCAN": -1.5, "HSE06": -1.0, "DD-PBE0": -1.7, "HISS": -3.6, "HSE06, relaxed": -1.0}, "range_in_decades": 2.7, "H's_rate_over_D's": 3.1}, "250 °C": {"prefactor_THz": 150.0, "log10_of_the_rate_per_second": {"r²SCAN": 2.7, "HSE06": 3.1, "DD-PBE0": 2.6, "HISS": 1.2, "HSE06, relaxed": 3.1}, "range_in_decades": 1.9, "H's_rate_over_D's": 2.0}, "400 °C": {"prefactor_THz": 110.0, "log10_of_the_rate_per_second": {"r²SCAN": 5.1, "HSE06": 5.4, "DD-PBE0": 5.0, "HISS": 3.9, "HSE06, relaxed": 5.4}, "range_in_decades": 1.5, "H's_rate_over_D's": 1.7}}}]}], "note_on_the_runs": "A run of rough relaxations has up to four, with the time of all and the steps of the longest.", "run_times": ["rough r²SCAN relaxations of a search, in our DFT code, 18 runs (168 atoms): 210 to 668 s each on 8 vCPUs (AMD EPYC).", "rough r²SCAN bands, with their saddles and descents, in our DFT code, 39 runs (168 atoms): 238 to 1,862 s each on 8 vCPUs (AMD EPYC).", "r²SCAN saddle search and single point, in our DFT code, 3 runs (168 atoms): 317 to 361 s each on 8 vCPUs (AMD EPYC).", "single points in HSE06, DD-PBE0, HISS, with the search for lower states, in our DFT code, 6 runs (168 atoms): 38 to 54 s each on one H200.", "HSE06 saddle search and single point, in our DFT code (168 atoms): 29 s on one H100.", "r²SCAN relaxation and single point, in our DFT code, 3 runs (168 atoms): 241 to 310 s each on 8 vCPUs (AMD EPYC).", "HSE06 relaxation and single point, in our DFT code, 2 runs (168 atoms): 21 to 29 s each on one H200.", "the whole cell's rough r²SCAN force constants, by finite differences, in our DFT code, 4 runs (168 atoms): 159 to 192 s each on one H200.", "HSE06 saddle search and single point, in our DFT code, 2 runs (168 atoms): 30 to 31 s each on one H200.", "HSE06 relaxation and single point, in our DFT code (168 atoms): 23 s on one H100."]}